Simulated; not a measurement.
{"formula": "Ti4AuSi4", "space_group": "C2/m", "property": "Bader charges", "method": {"name": "r²SCAN, with Bader's analysis of the density", "program": "our DFT code", "known_error": "In our tests on over 100 crystals, our DFT code's and VASP's mean charges of an element differed by 0.01 e in the median, and by about 0.3 e at most, in perchlorates, where our DFT code's match a calculation with all the electrons."}, "notes": ["Sites are numbered by element in the order of the structure's list, and are given only where an element's atoms differ by 0.05 e or more.", "A Bader charge is not an oxidation state: in a salt it's usually smaller, and in an alloy it also counts how the atoms share the space.", "Our own script averages the atoms' charges, and gives any maximum of the density on a bond between two like atoms of a non-metal or metalloid to those atoms.", "Electrons between the atoms, as in an electride, count as an atom's unless the density has a maximum there.", "The values leave out spin–orbit coupling."], "values": {"mean_charges_e": {"Ti": 1.3, "Au": -1.54, "Si": -0.92}, "charges_of_unlike_sites_e": {"Si1": -1.17, "Si2": -0.66}, "mean_basin_volumes_Å3": {"Ti": 10.8, "Au": 21.9, "Si": 17.9}}, "structure": {"cell": {"a": 9.318, "b": 3.703, "c": 8.524, "beta": 111.33}, "sites": [["Ti", "4i", 0.1004, 0, 0.3832], ["Ti", "4i", 0.2444, 0, 0.8345], ["Au", "2a", 0, 0, 0], ["Si", "4i", 0.3757, 0, 0.3911], ["Si", "4i", 0.4558, 0, 0.1626]], "relaxed_in": "r²SCAN", "starting_structure": "a guess, made by putting other elements into a known structure and scaling its cell"}, "ground_state": {"method": "r²SCAN", "program": "our DFT code", "energy_above_hull_meV_per_atom": 47, "magnetic_order": "none"}, "run_times": {"this_property": ["Our DFT code, r²SCAN single point with Bader charges (9 atoms, 675 k-points): 13 s on 16 vCPUs (AMD EPYC)."]}}